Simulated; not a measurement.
{"series": "Adsorption of compounds of In on hydroxylated bixbyite In₂O₃(111), with 3.4 bridging OH per nm²", "what_changes": "the ligands", "about": "These values are gathered from the members' own records, and the series may have further members that aren't given here. A pair of members is compared in the methods that have both. The methods disagree on it if two put it in opposite orders, each by more than any stated margin, and it's otherwise too close to tell if one is within that margin. Signs are counted likewise. A percentage is null where the mean size is within the margin. Agreement between methods doesn't show that they're right.", "quantities": [{"quantity": "adsorption energy, in eV", "methods_and_checks": ["Plane-wave PAW DFT, with one adsorbate in a periodic slab's cell. A learned potential proposed the poses, r²SCAN+rVV10 relaxed the best, and the other functionals took its lowest structure, which they relaxed again on metals and left as it was elsewhere, so another form may be lower in them. Each value is for the lowest structure found in which the adsorbate stays whole, counted from the clean slab and the free adsorbate, and is negative for binding. A member that reacted in every start, or in effect in its lowest structure, is missing. Reactions weren't searched for and no barrier was calculated, so a member with no remark on a lower product may be only metastable too. Members can also differ in their cell, as each one's coverage shows, and unlike surfaces in their slab's thickness and in how fully they're ended."], "members": [{"member": "InCl3", "note": "0.6 per nm²; In bonded to the surface's O at 2.18 Å, hydrogen-bonded; counted from the monomer, though its vapour can be largely dimers; its class is unchecked against measurements", "r²SCAN+rVV10": -2.83, "rev-vdW-DF2": -2.25, "RPBE-D3": -1.98, "HSE06-D3": -2.81, "ωB97M-V": -2.74}, {"member": "InCp", "note": "0.6 per nm²; no bond to the surface; its class is unchecked against measurements", "r²SCAN+rVV10": -1.01, "rev-vdW-DF2": -0.79, "RPBE-D3": -0.76, "HSE06-D3": -1.03, "ωB97M-V": -1.04}, {"member": "InMe3", "note": "0.6 per nm²; In bonded to the surface's O at 2.27 Å; the search also met a lower product of a reaction, at -1.67 eV in r²SCAN+rVV10; that product may have a partly filled band, so its energy may depend more than usual on the coverage; its class is unchecked against measurements; its own record has a doubt", "r²SCAN+rVV10": -1.56, "rev-vdW-DF2": -1.17, "RPBE-D3": -1.05, "HSE06-D3": -1.59, "ωB97M-V": -1.57}, {"member": "InMe2(dmp)", "note": "0.6 per nm²; In bonded to the surface's O at 2.27 Å, hydrogen-bonded, with 1 In–N bond much stretched; its class is unchecked against measurements; its own record has a doubt", "r²SCAN+rVV10": -1.46, "rev-vdW-DF2": -1.2, "RPBE-D3": -1.25, "HSE06-D3": -1.6, "ωB97M-V": -1.42}, {"member": "In(NMe2)3", "note": "0.6 per nm²; In bonded to the surface's O at 2.21 Å, hydrogen-bonded, with 1 In–O bond of the slab opened; counted from the monomer, though its vapour can be largely dimers; the search also met a lower product of a reaction, at -3.37 eV in r²SCAN+rVV10; its class is unchecked against measurements", "r²SCAN+rVV10": -3.32, "rev-vdW-DF2": -2.63, "RPBE-D3": -2.41, "HSE06-D3": -3.15, "ωB97M-V": -3.22}, {"member": "In(acac)3", "note": "0.6 per nm²; In bonded to the surface's O at 2.08 Å, hydrogen-bonded, with 1 In–O bond much stretched, with 1 In–O bond of the slab opened; its class is unchecked against measurements; its own record has a doubt", "r²SCAN+rVV10": -2.46, "rev-vdW-DF2": -1.68, "RPBE-D3": -1.3, "HSE06-D3": -2.68, "ωB97M-V": -2.71}], "agreement": {"margin": 0.05, "all methods": {"on_each_member's_sign": {"agree": 6, "disagree": 0}, "on_each_pair's_order": {"agree": 12, "disagree": 1, "too_close_to_tell": 2}}, "rev-vdW-DF2 against r²SCAN+rVV10": {"on_each_member's_sign": {"agree": 6, "disagree": 0}, "on_each_pair's_order": {"agree": 14, "disagree": 0, "too_close_to_tell": 1}, "mean_difference": 0.487, "mean_absolute_difference_as_percent_of_the_mean_size": 23.1, "mean_absolute_difference_in_changes_between_members_as_percent_of_their_mean_size": 25.8}, "RPBE-D3 against r²SCAN+rVV10": {"on_each_member's_sign": {"agree": 6, "disagree": 0}, "on_each_pair's_order": {"agree": 13, "disagree": 1, "too_close_to_tell": 1}, "mean_difference": 0.648, "mean_absolute_difference_as_percent_of_the_mean_size": 30.8, "mean_absolute_difference_in_changes_between_members_as_percent_of_their_mean_size": 42.7}, "HSE06-D3 against r²SCAN+rVV10": {"on_each_member's_sign": {"agree": 6, "disagree": 0}, "on_each_pair's_order": {"agree": 14, "disagree": 0, "too_close_to_tell": 1}, "mean_difference": -0.0367, "mean_absolute_difference_as_percent_of_the_mean_size": 4.7, "mean_absolute_difference_in_changes_between_members_as_percent_of_their_mean_size": 14.7}, "ωB97M-V against r²SCAN+rVV10": {"on_each_member's_sign": {"agree": 6, "disagree": 0}, "on_each_pair's_order": {"agree": 14, "disagree": 0, "too_close_to_tell": 1}, "mean_difference": -0.01, "mean_absolute_difference_as_percent_of_the_mean_size": 4.1, "mean_absolute_difference_in_changes_between_members_as_percent_of_their_mean_size": 13.0}}}]}